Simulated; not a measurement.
{"material": "R-3m KPrS₂(10-14) on I4/mmm Ca₄P₂O(110)", "family": "junctions of semiconductors and insulators", "design": {"substrate": "Ca4P2O", "film": "KPrS2", "fit": 1}, "method": "One abrupt interface between two stoichiometric slabs in vacuum, at 0 K, with the film strained to the substrate. Indices are on the axes of each space group's standard setting. Each crystal was relaxed beforehand in r²SCAN+rVV10 in VASP. The learned potential PET-MAD ranked its faces and endings, and with D3 chose the arrangement, and but for magnetic metals and some other magnets set the film's thinning and inner displacements and each slab's far face, which DFT holds as they are. r²SCAN+rVV10 in our DFT code (PAW, 480 eV, dipole correction) relaxed up to 6 Å on each side of the interface, and the same atoms of each slab alone, for up to three pairs of endings. The values are those of the pair with the highest work of separation less the cost of its two cuts, which is the potential's less what the bare slabs gain in DFT. Band edges are those of the unstrained bulk crystals in HSE06, plus any spin–orbit shift from r²SCAN in VASP, lined up by the atoms' potentials in each slab's middle, and followed to the interface along any field there.", "check_against_measurements": {"summary": "The valence offsets were compared with published measurements on 103 pairs, whatever face was measured, and the conduction offsets on 40, many of them derived from measured gaps. They were 0.91 and 0.93 eV off (root mean square). Half of the valence offsets were within 0.38 eV, but 19 missed by over 1 eV, and the worst by 3.9 eV. Sorted afterwards, those with a face that is said to be made neutral by a partly filled plane, or with a warning of a field, did no better than predicting no change, and those with a gap of over 6 eV were about 1.2 eV off. The work and the dipole are unchecked. About a fifth of the library was added after this comparison: most of its magnets, ordered alloys and semimetals, every crystal of over 24 atoms, and those with Pr, Nd or a noble gas.", "properties": {"valence offset": {"bar": "missed, with a mean error in a change of 0.92 eV, against a bar of 0.35 and 1.76 for predicting no change", "least_change_taken_as_resolved": "0.95 eV"}, "conduction offset": {"bar": "missed, with a mean error in a change of 0.70 eV, against a bar of 0.35 and 1.42 for predicting no change", "least_change_taken_as_resolved": "0.95 eV"}}}, "known_limit": "Our DFT code often warns that a k-mesh, which is shifted off Γ, lacks the crystal's symmetry. For 107 bulk crystals with that warning, the HSE06 gaps were within 0.1 eV of VASP's. Its effect on the slabs is untested.", "warnings": ["The 4f electrons of Pr are held in the core, as for a trivalent atom, by pslibrary's PAW files with an added f projector that was set by agreement with VASP.", "In real KPrS₂, 4f levels can lie inside this gap, which may then be narrower, and neither code has them.", "Nothing tests how far the two crystals would react in time, or whether this interface could be grown. Other faces, endings or oxygen contents can give very different values."], "caution": "Some of these results are doubtful; see the notes after them.", "substrate": {"formula": "Ca4P2O", "space_group": "I4/mmm", "lattice_lengths_A": [4.483, 4.483, 15.008], "face": "(110)", "cells_in_the_ending": 1, "outer_planes_before_relaxing": "Ca, Ca₂P₂O at 1.6 Å (the cut goes through a plane of Ca₂, and leaves it partly filled, with Ca)", "on_the_relaxed_bare_face": "each element's outermost atom lies at a depth of 0.0 Å for Ca, 1.2 Å for O and 1.4 Å for P", "hse06_gap_eV": 2.04, "r2scan_rvv10_gap_without_spin_orbit_coupling_eV": 1.58, "spin_orbit_coupling_included": false, "bare_ionisation_energy_eV": 2.66, "bare_electron_affinity_eV": 0.63}, "film": {"formula": "KPrS2", "space_group": "R-3m", "lattice_lengths_A": [4.207, 4.207, 21.896], "face": "(10-14)", "cells_in_the_ending": 1, "outer_planes_before_relaxing": "KPrS, S at 0.3 Å", "on_the_relaxed_bare_face": "each element's outermost atom lies at a depth of 0.0 Å for S, 0.0 Å for K and 0.3 Å for Pr", "note": "The lattice lengths are the unstrained crystal's, and the bare levels the strained film's.", "hse06_gap_eV": 3.08, "r2scan_rvv10_gap_without_spin_orbit_coupling_eV": 2.54, "spin_orbit_coupling_included": true, "bare_ionisation_energy_eV": 5.33, "bare_electron_affinity_eV": 2.25}, "fit": "4 cells of KPrS₂(10-14) on 3 of Ca₄P₂O(110), with [1-210] along [1-1-1], in 142.7 Å² and 222 atoms; the film is strained by +1.0% and −4.2% in the plane and +1.0% along its normal", "values": {"valence_offset_eV": -1.98, "conduction_offset_eV": -0.94, "work_of_separation_J_per_m2": 0.49, "shortest_distance_across_A": 2.7, "interface_dipole_eV": 0.69, "alignment": "staggered (type II), with the lower conduction edge in KPrS₂ and the higher valence edge in Ca₄P₂O"}, "standard_errors": {}, "definitions": {"valence_offset_eV": "The film's valence edge less the substrate's.", "conduction_offset_eV": "The film's conduction edge less the substrate's.", "work_of_separation_J_per_m2": "The energy to part the interface into two relaxed slabs, with the film still strained.", "shortest_distance_across_A": "The shortest distance between an atom of the substrate and one of the film.", "interface_dipole_eV": "How far joining raises the film's levels against the substrate's, from where a common vacuum level puts them."}, "search": ["the learned potential PET-MAD, with D3's dispersion, relaxed 32 placings, and has a work of separation of 0.54 J/m² for this one", "Ca₄P₂O ends, before relaxing and in one cell of its face, in Ca, Ca₂P₂O at 1.6 Å (the cut goes through a plane of Ca₂, and leaves it partly filled, with Ca)", "KPrS₂ ends, before relaxing and in one cell of its face, in KPrS, S at 0.3 Å", "the potential has no spin, and was given La in place of Pr"], "other_endings": [], "bonding": "shortest distance across 2.70 Å (S–Ca, the film's atom first); contacts within 1.17 times their covalent radii and 0.7 Å of both atoms' shortest: S–Ca 4.2 per nm² at 2.70–3.18 Å, Pr–P 1.4 per nm² at 3.04–3.39 Å, K–Ca 3.5 per nm² at 3.05–4.06 Å, Pr–Ca 2.1 per nm² at 3.22–4.18 Å", "structure": {"cell_A": [[3.17, 7.504, 0.0], [-15.85, 7.504, 0.0], [0.0, 0.0, 50.4]], "symbols": "Ca Ca Ca P P O Ca Ca Ca Ca P P O Ca Ca Ca Ca P P O Ca Ca Ca Ca P P O Ca Ca Ca Ca P P O Ca Ca Ca Ca P P O Ca Ca Ca Ca P P O Ca Ca Ca Ca P P O Ca Ca Ca Ca P P O Ca Ca Ca Ca P P O Ca Ca Ca Ca P P O Ca Ca Ca Ca P P O Ca Ca Ca Ca P P O Ca Ca Ca Ca P P O Ca Ca Ca Ca P P O Ca Ca Ca Ca P P O Ca Ca Ca Ca P P O Ca Ca Ca Ca P P O Ca S K Pr S S K Pr S S K Pr S S K Pr S S K Pr S S K Pr S S K Pr S S K Pr S S K Pr S S K Pr S S K Pr S S K Pr S S K Pr S S K Pr S S K Pr S S K Pr S S K Pr S S K Pr S S K Pr S S K Pr S S K Pr S S K Pr S S K Pr S S K Pr S", "substrate_atoms": 126, "positions_from_the_learned_potential_A": [[-8.34, 7.5, 7.11], [-6.27, 10.05, 8.62], [-9.44, 12.46, 8.62], [-9.39, 5.37, 8.57], [-9.39, 9.64, 8.56], [-6.48, 7.5, 8.31], [-4.62, 7.5, 9.74], [-7.81, 7.5, 10.13], [-9.53, 10.07, 11.6], [-9.53, 4.93, 11.6], [-9.46, 12.96, 11.6], [-6.3, 9.55, 11.59], [-9.52, 7.5, 11.55], [-7.92, 7.5, 13.14], [-4.75, 7.5, 13.14], [-6.34, 10.1, 14.72], [-9.51, 12.41, 14.72], [-9.51, 5.46, 14.72], [-9.51, 9.55, 14.72], [-6.34, 7.5, 14.72], [-4.75, 7.5, 16.31], [-7.92, 7.5, 16.31], [-9.51, 10.1, 17.89], [-9.51, 4.9, 17.89], [-9.51, 12.97, 17.89], [-6.34, 9.55, 17.89], [-9.51, 7.5, 17.89], [-7.92, 7.5, 19.48], [-4.75, 7.5, 19.48], [-6.34, 10.17, 21.06], [-9.59, 12.41, 21.04], [-9.43, 5.48, 20.99], [-9.52, 9.53, 21.08], [-6.35, 7.49, 21.07], [-4.59, 7.62, 22.44], [-7.75, 7.58, 22.9], [-9.49, 10.01, 24.04], [-9.04, 5.04, 24.49], [-9.53, 12.8, 24.14], [-6.12, 9.8, 23.94], [-9.6, 7.53, 24.33], [-4.96, 7.77, 25.41], [-14.68, 7.5, 7.11], [-12.61, 10.05, 8.62], [0.07, 4.96, 8.62], [-12.56, 12.87, 8.57], [0.12, 2.13, 8.56], [-12.82, 7.5, 8.31], [-10.96, 7.5, 9.74], [-14.15, 7.5, 10.13], [-0.02, 2.57, 11.6], [-12.7, 12.44, 11.6], [0.04, 5.45, 11.6], [-12.64, 9.55, 11.59], [3.16, 7.5, 11.55], [-14.26, 7.5, 13.14], [-11.09, 7.5, 13.14], [-12.68, 10.1, 14.72], [0.0, 4.9, 14.72], [-12.68, 12.97, 14.72], [-0.0, 2.04, 14.72], [-12.68, 7.5, 14.72], [-11.09, 7.5, 16.31], [-14.26, 7.5, 16.31], [-0.0, 2.6, 17.89], [-12.68, 12.41, 17.89], [-0.0, 5.46, 17.89], [-12.68, 9.55, 17.89], [0.0, 0.0, 17.89], [-14.26, 7.5, 19.48], [-11.09, 7.5, 19.48], [-12.72, 10.0, 21.06], [-0.05, 4.88, 21.0], [-12.66, 12.89, 20.96], [0.06, 2.01, 21.02], [-12.69, 7.48, 21.1], [-10.95, 7.32, 22.54], [-14.17, 7.42, 22.92], [-0.08, 2.5, 24.14], [-12.82, 12.37, 23.89], [-0.06, 5.3, 23.87], [-12.8, 9.58, 24.34], [3.0, 7.16, 24.23], [-11.53, 7.39, 25.5], [-2.0, 7.5, 7.11], [-3.1, 2.55, 8.62], [-6.27, 4.96, 8.62], [-3.05, 5.37, 8.57], [-3.05, 9.64, 8.56], [-0.14, 7.5, 8.31], [1.72, 7.5, 9.74], [-1.47, 7.5, 10.13], [-3.19, 10.07, 11.6], [-3.19, 4.93, 11.6], [-6.29, 5.45, 11.6], [-3.13, 2.05, 11.59], [-3.18, 7.5, 11.55], [-1.58, 7.5, 13.14], [1.58, 7.5, 13.14], [-3.17, 2.6, 14.72], [-6.34, 4.9, 14.72], [-3.17, 5.46, 14.72], [-3.17, 9.55, 14.72], [-0.0, 7.5, 14.72], [1.58, 7.5, 16.31], [-1.58, 7.5, 16.31], [-3.17, 10.1, 17.89], [-3.17, 4.9, 17.89], [-6.34, 5.46, 17.89], [-3.17, 2.04, 17.89], [-3.17, 7.5, 17.89], [-1.58, 7.5, 19.48], [1.58, 7.5, 19.48], [-3.18, 2.56, 20.98], [-6.35, 4.98, 21.02], [-3.17, 5.46, 20.96], [-3.09, 9.62, 20.93], [-0.0, 7.55, 21.02], [1.68, 7.48, 22.46], [-1.41, 7.52, 22.81], [-2.88, 10.09, 23.93], [-3.07, 4.98, 23.87], [-6.09, 5.49, 24.23], [-3.02, 2.13, 24.04], [-3.19, 7.74, 24.14], [1.2, 7.29, 25.48], [-10.48, 8.47, 43.29], [0.39, 5.52, 43.22], [-11.4, 11.1, 43.03], [-12.47, 13.8, 42.98], [-11.54, 11.18, 40.21], [-10.2, 8.24, 40.08], [-14.19, 10.13, 40.1], [0.64, 5.31, 39.92], [-14.23, 10.15, 37.17], [-11.31, 11.0, 37.0], [0.58, 5.37, 37.0], [-8.38, 11.84, 36.82], [0.58, 5.39, 34.11], [-13.92, 9.99, 33.93], [-9.96, 8.11, 33.93], [-11.0, 10.83, 33.76], [-10.02, 8.19, 31.06], [0.86, 5.24, 30.73], [-11.08, 10.89, 30.84], [-12.07, 13.6, 30.48], [-11.04, 10.89, 27.92], [-8.22, 11.58, 27.58], [-11.88, 13.61, 27.62], [1.35, 5.18, 27.41], [-2.55, 4.72, 43.29], [-7.53, 9.27, 43.22], [-3.47, 7.35, 43.03], [-4.54, 10.05, 42.98], [-3.61, 7.42, 40.21], [-2.27, 4.49, 40.08], [-6.26, 6.38, 40.1], [-7.28, 9.07, 39.92], [-6.31, 6.4, 37.17], [-3.38, 7.25, 37.0], [-7.35, 9.12, 37.0], [-0.46, 8.09, 36.82], [-7.34, 9.14, 34.11], [-6.0, 6.23, 33.93], [-2.04, 4.36, 33.93], [-3.07, 7.08, 33.76], [-2.09, 4.41, 30.93], [-7.12, 8.97, 30.95], [-3.15, 7.06, 30.84], [-4.21, 9.79, 30.82], [-3.39, 7.19, 27.82], [-0.46, 8.13, 27.91], [-4.44, 9.92, 28.08], [-6.78, 8.61, 27.64], [-8.89, 12.22, 43.29], [-1.19, 1.77, 43.22], [-12.98, 7.35, 43.03], [-14.05, 10.05, 42.98], [-13.12, 7.42, 40.21], [-8.61, 12.0, 40.08], [-12.6, 13.89, 40.1], [-0.94, 1.56, 39.92], [-12.65, 13.9, 37.17], [-12.89, 7.25, 37.0], [-1.01, 1.62, 37.0], [-9.97, 8.09, 36.82], [-1.0, 1.64, 34.11], [-12.34, 13.74, 33.93], [-8.38, 11.86, 33.93], [-12.58, 7.08, 33.76], [-8.45, 11.93, 30.98], [-0.75, 1.5, 30.72], [-12.65, 7.15, 30.89], [-13.68, 9.84, 30.52], [-12.51, 7.25, 28.0], [-9.59, 7.99, 28.09], [-13.64, 9.95, 27.51], [-0.38, 1.29, 27.29], [-0.97, 8.47, 43.29], [-9.12, 5.52, 43.22], [-5.06, 3.59, 43.03], [-6.13, 6.3, 42.98], [-5.2, 3.67, 40.21], [-0.69, 8.24, 40.08], [-4.68, 10.13, 40.1], [-8.87, 5.31, 39.92], [-4.72, 10.15, 37.17], [-4.97, 3.49, 37.0], [-8.93, 5.37, 37.0], [-2.04, 4.34, 36.82], [-8.93, 5.39, 34.11], [-4.41, 9.99, 33.93], [-0.45, 8.11, 33.93], [-4.66, 3.33, 33.76], [-0.54, 8.14, 30.98], [-8.73, 5.26, 30.92], [-4.7, 3.34, 30.89], [-5.8, 6.01, 30.7], [-4.91, 3.33, 27.97], [-1.8, 4.23, 27.4], [-5.99, 5.92, 27.84], [-8.61, 5.02, 27.5]], "relaxed_positions_A": [[-8.34, 7.5, 7.11], [-6.27, 10.05, 8.62], [-9.44, 12.46, 8.62], [-9.39, 5.37, 8.57], [-9.39, 9.64, 8.56], [-6.48, 7.5, 8.31], [-4.62, 7.5, 9.74], [-7.81, 7.5, 10.13], [-9.53, 10.07, 11.6], [-9.53, 4.93, 11.6], [-9.46, 12.96, 11.6], [-6.3, 9.55, 11.59], [-9.52, 7.5, 11.55], [-7.92, 7.5, 13.14], [-4.75, 7.5, 13.14], [-6.34, 10.1, 14.72], [-9.51, 12.41, 14.72], [-9.51, 5.46, 14.72], [-9.51, 9.55, 14.72], [-6.34, 7.5, 14.72], [-4.75, 7.5, 16.31], [-7.92, 7.5, 16.31], [-9.51, 10.1, 17.89], [-9.51, 4.9, 17.89], [-9.51, 12.97, 17.89], [-6.34, 9.55, 17.89], [-9.51, 7.5, 17.89], [-7.92, 7.5, 19.48], [-4.75, 7.5, 19.48], [-6.35, 10.17, 21.04], [-9.59, 12.39, 21.03], [-9.41, 5.49, 21.01], [-9.52, 9.52, 21.08], [-6.35, 7.44, 21.08], [-4.59, 7.61, 22.46], [-7.74, 7.52, 22.9], [-9.37, 10.0, 24.02], [-9.11, 5.02, 24.45], [-9.46, 12.79, 24.08], [-6.19, 9.79, 23.91], [-9.62, 7.53, 24.35], [-4.96, 7.86, 25.43], [-14.68, 7.5, 7.11], [-12.61, 10.05, 8.62], [0.07, 4.96, 8.62], [-12.56, 12.87, 8.57], [0.12, 2.13, 8.56], [-12.82, 7.5, 8.31], [-10.96, 7.5, 9.74], [-14.15, 7.5, 10.13], [-0.02, 2.57, 11.6], [-12.7, 12.44, 11.6], [0.04, 5.45, 11.6], [-12.64, 9.55, 11.59], [3.16, 7.5, 11.55], [-14.26, 7.5, 13.14], [-11.09, 7.5, 13.14], [-12.68, 10.1, 14.72], [0.0, 4.9, 14.72], [-12.68, 12.97, 14.72], [0.0, 2.04, 14.72], [-12.68, 7.5, 14.72], [-11.09, 7.5, 16.31], [-14.26, 7.5, 16.31], [0.0, 2.6, 17.89], [-12.68, 12.41, 17.89], [0.0, 5.46, 17.89], [-12.68, 9.55, 17.89], [0.0, 0.0, 17.89], [-14.26, 7.5, 19.48], [-11.09, 7.5, 19.48], [-12.73, 10.01, 20.99], [-0.05, 4.89, 21.0], [-12.65, 12.9, 20.98], [0.06, 2.0, 21.05], [-12.68, 7.52, 21.12], [-10.93, 7.33, 22.52], [-14.17, 7.44, 22.93], [-0.08, 2.52, 24.08], [-12.75, 12.36, 23.9], [-0.07, 5.31, 23.91], [-12.88, 9.58, 24.49], [3.02, 7.13, 24.24], [-11.56, 7.36, 25.5], [-2.0, 7.5, 7.11], [-3.1, 2.55, 8.62], [-6.27, 4.96, 8.62], [-3.05, 5.37, 8.57], [-3.05, 9.64, 8.56], [-0.14, 7.5, 8.31], [1.72, 7.5, 9.74], [-1.47, 7.5, 10.13], [-3.19, 10.07, 11.6], [-3.19, 4.93, 11.6], [-6.29, 5.45, 11.6], [-3.13, 2.05, 11.59], [-3.18, 7.5, 11.55], [-1.58, 7.5, 13.14], [1.58, 7.5, 13.14], [-3.17, 2.6, 14.72], [-6.34, 4.9, 14.72], [-3.17, 5.46, 14.72], [-3.17, 9.55, 14.72], [0.0, 7.5, 14.72], [1.58, 7.5, 16.31], [-1.58, 7.5, 16.31], [-3.17, 10.1, 17.89], [-3.17, 4.9, 17.89], [-6.34, 5.46, 17.89], [-3.17, 2.04, 17.89], [-3.17, 7.5, 17.89], [-1.58, 7.5, 19.48], [1.58, 7.5, 19.48], [-3.17, 2.56, 20.98], [-6.35, 4.97, 20.94], [-3.17, 5.47, 20.99], [-3.1, 9.6, 20.94], [-0.0, 7.55, 21.04], [1.69, 7.45, 22.48], [-1.42, 7.54, 22.85], [-2.9, 10.14, 23.9], [-3.07, 4.94, 23.86], [-6.06, 5.51, 24.39], [-3.0, 2.11, 24.07], [-3.2, 7.85, 24.16], [1.25, 7.27, 25.5], [-10.58, 8.52, 43.25], [0.29, 5.57, 43.18], [-11.5, 11.15, 42.99], [-12.57, 13.86, 42.94], [-11.64, 11.23, 40.17], [-10.3, 8.3, 40.04], [-14.29, 10.19, 40.06], [0.54, 5.37, 39.88], [-14.34, 10.21, 37.13], [-11.41, 11.05, 36.95], [0.48, 5.43, 36.96], [-8.48, 11.9, 36.78], [0.48, 5.44, 34.07], [-14.03, 10.04, 33.89], [-10.07, 8.17, 33.89], [-11.1, 10.89, 33.72], [-10.07, 8.23, 31.05], [0.81, 5.23, 30.71], [-11.13, 10.91, 30.81], [-12.11, 13.61, 30.59], [-11.07, 10.94, 27.97], [-8.24, 11.59, 27.58], [-11.96, 13.65, 27.79], [1.32, 5.16, 27.48], [-2.66, 4.77, 43.25], [-7.63, 9.33, 43.18], [-3.58, 7.4, 42.99], [-4.65, 10.11, 42.94], [-3.72, 7.48, 40.17], [-2.38, 4.55, 40.04], [-6.37, 6.44, 40.06], [-7.39, 9.12, 39.88], [-6.41, 6.46, 37.13], [-3.49, 7.3, 36.95], [-7.45, 9.18, 36.96], [-0.56, 8.15, 36.78], [-7.45, 9.2, 34.07], [-6.1, 6.29, 33.89], [-2.14, 4.42, 33.89], [-3.18, 7.13, 33.72], [-2.15, 4.45, 30.97], [-7.16, 8.99, 30.9], [-3.21, 7.08, 30.82], [-4.23, 9.81, 30.84], [-3.39, 7.2, 27.87], [-0.47, 8.13, 27.88], [-4.42, 9.91, 28.14], [-6.77, 8.62, 27.68], [-9.0, 12.28, 43.25], [-1.29, 1.82, 43.18], [-13.09, 7.4, 42.99], [-14.16, 10.11, 42.94], [-13.23, 7.48, 40.17], [-8.72, 12.05, 40.04], [-12.71, 13.94, 40.06], [-1.05, 1.62, 39.88], [-12.75, 13.96, 37.13], [-13.0, 7.3, 36.95], [-1.11, 1.68, 36.96], [-10.07, 8.15, 36.78], [-1.11, 1.69, 34.07], [-12.44, 13.79, 33.89], [-8.48, 11.92, 33.89], [-12.69, 7.13, 33.72], [-8.51, 11.97, 31.01], [-0.79, 1.53, 30.68], [-12.68, 7.19, 30.87], [-13.7, 9.83, 30.55], [-12.54, 7.24, 28.02], [-9.59, 8.01, 28.03], [-13.63, 9.95, 27.41], [-0.39, 1.28, 27.41], [-1.07, 8.52, 43.25], [-9.22, 5.57, 43.18], [-5.16, 3.65, 42.99], [-6.23, 6.35, 42.94], [-5.3, 3.73, 40.17], [-0.79, 8.3, 40.04], [-4.78, 10.19, 40.06], [-8.97, 5.37, 39.88], [-4.83, 10.21, 37.13], [-5.07, 3.55, 36.95], [-9.03, 5.43, 36.96], [-2.14, 4.39, 36.78], [-9.03, 5.44, 34.07], [-4.52, 10.04, 33.89], [-0.56, 8.17, 33.89], [-4.76, 3.38, 33.72], [-0.6, 8.17, 31.0], [-8.78, 5.29, 30.88], [-4.74, 3.37, 30.85], [-5.82, 6.01, 30.66], [-4.92, 3.33, 28.01], [-1.8, 4.21, 27.33], [-6.0, 5.9, 27.76], [-8.6, 4.98, 27.58]], "largest_force_eV_per_A": 0.024}, "notes_on_the_results": {"warnings": ["Ca₄P₂O's bare levels, and so the dipole, are those of its partly filled plane, and may be far from a real surface's. So may the line-up, where the crystals hardly bond."]}, "run_times": ["structure search with the learned potential PET-MAD and D3 (222 atoms): 279 s on 16 vCPUs (AMD EPYC).", "r²SCAN+rVV10 potentials and edges of a bulk crystal in our DFT code, 2 runs (4 to 7 atoms): 5 s each on 16 vCPUs (AMD EPYC).", "HSE06 band edges of a bulk crystal in our DFT code (7 atoms): 6 s on 16 vCPUs (AMD EPYC).", "HSE06 band edges of a bulk crystal in our DFT code (4 atoms): 12 s on 16 vCPUs (AMD EPYC).", "r²SCAN+rVV10 relaxation of a slab in our DFT code, 3 runs (96 to 222 atoms): 203 to 1,597 s each on 16 vCPUs (AMD EPYC, Intel Xeon).", "r²SCAN+rVV10 single point of a slab in our DFT code (222 atoms): 232 s on 60 vCPUs (AMD EPYC).", "r²SCAN+rVV10 single point of a slab in our DFT code, 2 runs (96 to 126 atoms): 71 to 182 s each on 16 vCPUs (AMD EPYC, Intel Xeon)."]}